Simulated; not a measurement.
{"series": "Ordered monolayers: R–COOH → RCOO* + ½ H₂; bare Al(111); 4.84 molecules per nm²", "what_changes": "the tail", "about": "These values are gathered from the members' own records, and the series may have further members that aren't given here. A pair of members is compared in the methods that have both. The methods disagree on it if two put it in opposite orders, each by more than any stated margin, and it's otherwise too close to tell if one is within that margin. Signs are counted likewise. A percentage is null where the mean size is within the margin. Agreement between methods doesn't show that they're right.", "quantities": [{"quantity": "the energy of the equation, per molecule, in eV", "methods_and_checks": ["Plane-wave PAW DFT in VASP 6.6.1, at 0 K with no vibrations. rev-vdW-DF2 relaxed the structures, and r²SCAN+rVV10, optB88-vdW and BEEF-vdW are single points on those. This slab is thin: in single points with six more planes, three layers bound 0.05 to 0.14 eV (3 to 4%) more weakly, and their changes of work function were up to 0.1 eV (8%) more negative. These calculations missed our marks against measured monolayers, as their changes of work function are off by 69 to 87%, mostly too negative, and their energies are unchecked. A second, harder search of 55 random layers found a packing over 0.1 eV lower for 3 of them, by up to 0.3 eV (16%). It moved their changes of work function, which depend strongly on the packing, by about 0.14 eV (12%) on average, and by up to 1.6 eV."], "members": [{"member": "R = ethyl", "rev-vdW-DF2": -1.94, "r²SCAN+rVV10": -1.98, "optB88-vdW": -2.15, "BEEF-vdW": -1.76}, {"member": "R = butyl", "rev-vdW-DF2": -2.03, "r²SCAN+rVV10": -2.04, "optB88-vdW": -2.29, "BEEF-vdW": -1.86}, {"member": "R = phenyl", "rev-vdW-DF2": -2.14, "r²SCAN+rVV10": -2.2, "optB88-vdW": -2.42, "BEEF-vdW": -1.89}, {"member": "R = benzyl", "rev-vdW-DF2": -2.08, "r²SCAN+rVV10": -2.16, "optB88-vdW": -2.38, "BEEF-vdW": -1.69}, {"member": "R = octyl", "rev-vdW-DF2": -2.33, "r²SCAN+rVV10": -2.35, "optB88-vdW": -2.74, "BEEF-vdW": -2.06}, {"member": "R = 11-hydroxyundecyl", "rev-vdW-DF2": -2.68, "r²SCAN+rVV10": -2.72, "optB88-vdW": -3.22, "BEEF-vdW": -2.33}, {"member": "R = undec-10-enyl", "rev-vdW-DF2": -2.58, "r²SCAN+rVV10": -2.61, "optB88-vdW": -3.08, "BEEF-vdW": -2.27}, {"member": "R = undecyl", "rev-vdW-DF2": -2.61, "r²SCAN+rVV10": -2.64, "optB88-vdW": -3.12, "BEEF-vdW": -2.28}, {"member": "R = 12,12,12-trifluorododecyl", "rev-vdW-DF2": -2.71, "r²SCAN+rVV10": -2.79, "optB88-vdW": -3.3, "BEEF-vdW": -2.34}, {"member": "R = biphenyl-4-yl", "rev-vdW-DF2": -2.48, "r²SCAN+rVV10": -2.54, "optB88-vdW": -2.9, "BEEF-vdW": -2.05}, {"member": "R = dodecyl", "rev-vdW-DF2": -2.69, "r²SCAN+rVV10": -2.73, "optB88-vdW": -3.24, "BEEF-vdW": -2.32}, {"member": "R = octadecyl", "rev-vdW-DF2": -3.16, "r²SCAN+rVV10": -3.21, "optB88-vdW": -3.94, "BEEF-vdW": -2.61}], "agreement": {"margin": 0.1, "all methods": {"on_each_member's_sign": {"agree": 12, "disagree": 0}, "on_each_pair's_order": {"agree": 48, "disagree": 1, "too_close_to_tell": 17}}, "r²SCAN+rVV10 against rev-vdW-DF2": {"on_each_member's_sign": {"agree": 12, "disagree": 0}, "on_each_pair's_order": {"agree": 53, "disagree": 0, "too_close_to_tell": 13}, "mean_difference": -0.045, "mean_absolute_difference_as_percent_of_the_mean_size": 1.8, "mean_absolute_difference_in_changes_between_members_as_percent_of_their_mean_size": 6.2}, "optB88-vdW against rev-vdW-DF2": {"on_each_member's_sign": {"agree": 12, "disagree": 0}, "on_each_pair's_order": {"agree": 54, "disagree": 0, "too_close_to_tell": 12}, "mean_difference": -0.446, "mean_absolute_difference_as_percent_of_the_mean_size": 18.2, "mean_absolute_difference_in_changes_between_members_as_percent_of_their_mean_size": 46.3}, "BEEF-vdW against rev-vdW-DF2": {"on_each_member's_sign": {"agree": 12, "disagree": 0}, "on_each_pair's_order": {"agree": 49, "disagree": 0, "too_close_to_tell": 17}, "mean_difference": 0.331, "mean_absolute_difference_as_percent_of_the_mean_size": 13.5, "mean_absolute_difference_in_changes_between_members_as_percent_of_their_mean_size": 29.5}}}, {"quantity": "the change of work function, in eV", "methods_and_checks": ["Plane-wave PAW DFT in VASP 6.6.1, at 0 K with no vibrations. rev-vdW-DF2 relaxed the structures, and r²SCAN+rVV10, optB88-vdW and BEEF-vdW are single points on those. This slab is thin: in single points with six more planes, three layers bound 0.05 to 0.14 eV (3 to 4%) more weakly, and their changes of work function were up to 0.1 eV (8%) more negative. These calculations missed our marks against measured monolayers, as their changes of work function are off by 69 to 87%, mostly too negative, and their energies are unchecked. A second, harder search of 55 random layers found a packing over 0.1 eV lower for 3 of them, by up to 0.3 eV (16%). It moved their changes of work function, which depend strongly on the packing, by about 0.14 eV (12%) on average, and by up to 1.6 eV."], "members": [{"member": "R = ethyl", "rev-vdW-DF2": -1.74, "r²SCAN+rVV10": -1.9, "optB88-vdW": -1.69, "BEEF-vdW": -1.66}, {"member": "R = butyl", "rev-vdW-DF2": -1.76, "r²SCAN+rVV10": -1.93, "optB88-vdW": -1.71, "BEEF-vdW": -1.69}, {"member": "R = phenyl", "rev-vdW-DF2": -1.66, "r²SCAN+rVV10": -1.86, "optB88-vdW": -1.61, "BEEF-vdW": -1.64}, {"member": "R = benzyl", "rev-vdW-DF2": -1.45, "r²SCAN+rVV10": -1.6, "optB88-vdW": -1.4, "BEEF-vdW": -1.38}, {"member": "R = octyl", "rev-vdW-DF2": -1.91, "r²SCAN+rVV10": -2.07, "optB88-vdW": -1.86, "BEEF-vdW": -1.84}, {"member": "R = 11-hydroxyundecyl", "rev-vdW-DF2": -2.46, "r²SCAN+rVV10": -2.64, "optB88-vdW": -2.4, "BEEF-vdW": -2.32}, {"member": "R = undec-10-enyl", "rev-vdW-DF2": -1.38, "r²SCAN+rVV10": -1.53, "optB88-vdW": -1.33, "BEEF-vdW": -1.3}, {"member": "R = undecyl", "rev-vdW-DF2": -1.69, "r²SCAN+rVV10": -1.86, "optB88-vdW": -1.64, "BEEF-vdW": -1.6}, {"member": "R = 12,12,12-trifluorododecyl", "rev-vdW-DF2": -0.09, "r²SCAN+rVV10": -0.24, "optB88-vdW": -0.03, "BEEF-vdW": 0.0}, {"member": "R = biphenyl-4-yl", "rev-vdW-DF2": -1.58, "r²SCAN+rVV10": -1.77, "optB88-vdW": -1.52, "BEEF-vdW": -1.55}, {"member": "R = dodecyl", "rev-vdW-DF2": -1.75, "r²SCAN+rVV10": -1.92, "optB88-vdW": -1.7, "BEEF-vdW": -1.67}, {"member": "R = octadecyl", "rev-vdW-DF2": -1.9, "r²SCAN+rVV10": -2.07, "optB88-vdW": -1.84, "BEEF-vdW": -1.83}], "agreement": {"margin": 0.3, "all methods": {"on_each_member's_sign": {"agree": 11, "disagree": 0, "too_close_to_tell": 1}, "on_each_pair's_order": {"agree": 29, "disagree": 0, "too_close_to_tell": 37}}, "r²SCAN+rVV10 against rev-vdW-DF2": {"on_each_member's_sign": {"agree": 11, "disagree": 0, "too_close_to_tell": 1}, "on_each_pair's_order": {"agree": 30, "disagree": 0, "too_close_to_tell": 36}, "mean_difference": -0.168, "mean_absolute_difference_as_percent_of_the_mean_size": 10.4, "mean_absolute_difference_in_changes_between_members_as_percent_of_their_mean_size": 3.4}, "optB88-vdW against rev-vdW-DF2": {"on_each_member's_sign": {"agree": 11, "disagree": 0, "too_close_to_tell": 1}, "on_each_pair's_order": {"agree": 32, "disagree": 0, "too_close_to_tell": 34}, "mean_difference": 0.0533, "mean_absolute_difference_as_percent_of_the_mean_size": 3.3, "mean_absolute_difference_in_changes_between_members_as_percent_of_their_mean_size": 0.9}, "BEEF-vdW against rev-vdW-DF2": {"on_each_member's_sign": {"agree": 11, "disagree": 0, "too_close_to_tell": 1}, "on_each_pair's_order": {"agree": 29, "disagree": 0, "too_close_to_tell": 37}, "mean_difference": 0.0742, "mean_absolute_difference_as_percent_of_the_mean_size": 4.6, "mean_absolute_difference_in_changes_between_members_as_percent_of_their_mean_size": 5.9}}}]}